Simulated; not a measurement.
{"material": "Fm-3m LaMg₃(111) on R3m ZrCl₂(0001)", "family": "metals on semiconductors and insulators", "design": {"substrate": "ZrCl2", "film": "LaMg3", "fit": 1}, "method": "One abrupt interface between two stoichiometric slabs in vacuum, at 0 K, with the film strained to the substrate. Indices are on the axes of each space group's standard setting. Each crystal was relaxed beforehand in r²SCAN+rVV10 in VASP. The learned potential PET-MAD ranked its faces and endings, and with D3 chose the arrangement, and but for magnetic metals and some other magnets set the film's thinning and inner displacements and each slab's far face, which DFT holds as they are. r²SCAN+rVV10 in our DFT code (PAW, 480 eV, dipole correction) relaxed up to 6 Å on each side of the interface, and the same atoms of each slab alone, for up to three pairs of endings. The values are those of the pair with the highest work of separation less the cost of its two cuts, which is the potential's less what the bare slabs gain in DFT. Band edges are those of the unstrained bulk crystals in HSE06, plus any spin–orbit shift from r²SCAN in VASP, lined up by the atoms' potentials in each slab's middle, and followed to the interface along any field there.", "check_against_measurements": {"summary": "The barriers were compared with published measurements on 249 pairs, whatever face was measured and with a pair's two barriers related by its measured gap, and were 0.45 eV off for electrons and 0.53 for holes (root mean square), with the largest misses on wide gaps. Their differences between two substrates under one metal beat predicting none, though for electrons only narrowly without the gaps of over 5 eV, but those between two metals on one substrate didn't: they were 0.44 eV off against 0.38, though 70% of those measured at 0.2 eV or more had the right sign. The works were compared with those of 62 pairs, mostly from liquid drops on ceramics or glass and then raised by 28% (the median by which the solid metals' calculated surface energies exceed their liquids' measured surface tensions), and were 0.76 J/m² too high on average, most of all on nitrides, SiC and diamond, and their differences were worse than predicting none (1.04 against 0.54 J/m²). The dipole is unchecked. Where two metals' barriers were calculated to differ by 0.65 eV or more, the measured difference was typically a third of that, so a ranking of metals is the calculation's, and may not hold in real contacts. The 25 electron barriers that were calculated at 0.6 eV or less, with 1.5 eV or more for holes, were 0.5 eV too low on average. About a fifth of the library was added after this comparison: most of its magnets, ordered alloys and semimetals, every crystal of over 24 atoms, and those with Pr, Nd or a noble gas. Eleven electron barriers with those metals, seven of them Cr's, were then 0.77 eV off, or 0.43 without Cr on BN, which was 2.2 eV too low. Three more were stopped unfinished.", "properties": {"electron barrier": {"bar": "missed, with an error in a change of substrate of 0.63 eV, against a bar of 0.40 and 1.31 for predicting no change", "least_change_taken_as_resolved": "0.65 eV"}, "hole barrier": {"bar": "missed, with an error in a change of substrate of 0.80 eV, against a bar of 0.40 and 1.71 for predicting no change", "least_change_taken_as_resolved": "0.8 eV"}}, "failed": {"a barrier's change between two metals on one substrate": "an error of 0.44 eV, against a bar of 0.40 and 0.38 for predicting no change", "work of separation": "an error in a change of 1.04 J/m², against a bar of 0.45 and 0.54 for predicting no change"}}, "known_limit": "Against measurements of liquid metals on crystals with a gap, this method's works of separation did worse than predicting no change. They are those of ideal, clean faces, and can be many times the measured ones, above all on diamond, SiC and nitrides. Our DFT code often warns that a k-mesh, which is shifted off Γ, lacks the crystal's symmetry. For 107 bulk crystals with that warning, the HSE06 gaps were within 0.1 eV of VASP's. Its effect on the slabs is untested.", "warnings": ["Nothing tests how far the two crystals would react in time, or whether this interface could be grown. Other faces, endings or oxygen contents can give very different values."], "substrate": {"formula": "ZrCl2", "space_group": "R3m", "lattice_lengths_A": [3.389, 3.389, 19.423], "face": "(0001)", "cells_in_the_ending": 1, "outer_planes_before_relaxing": "Cl, Zr at 1.7 Å", "on_the_relaxed_bare_face": "each element's outermost atom lies at a depth of 0.0 Å for Cl and 1.7 Å for Zr", "hse06_gap_eV": 1.37, "r2scan_rvv10_gap_without_spin_orbit_coupling_eV": 1.02, "spin_orbit_coupling_included": true, "bare_ionisation_energy_eV": 4.35, "bare_electron_affinity_eV": 2.99}, "film": {"formula": "LaMg3", "space_group": "Fm-3m", "lattice_lengths_A": [7.47, 7.47, 7.47], "face": "(111)", "cells_in_the_ending": 1, "outer_planes_before_relaxing": "La, Mg at 1.1 Å, Mg at 2.2 Å", "on_the_relaxed_bare_face": "each element's outermost atom lies at a depth of 0.0 Å for La and 1.2 Å for Mg", "note": "The lattice lengths are the unstrained crystal's, and the bare levels the strained film's.", "bare_work_function_eV": 2.36}, "fit": "3 cells of LaMg₃(111) on 7 of ZrCl₂(0001), with [1-21] along [41-50], in 69.6 Å² and 120 atoms; the film is strained by −2.0% and −2.0% in the plane and +1.5% along its normal", "values": {"electron_barrier_eV": 0.47, "hole_barrier_eV": 0.9, "work_of_separation_J_per_m2": 0.52, "shortest_distance_across_A": 2.94, "interface_dipole_eV": -1.1}, "standard_errors": {}, "definitions": {"electron_barrier_eV": "The substrate's conduction edge less the Fermi level.", "hole_barrier_eV": "The Fermi level less the substrate's valence edge.", "work_of_separation_J_per_m2": "The energy to part the interface into two relaxed slabs, with the film still strained.", "shortest_distance_across_A": "The shortest distance between an atom of the substrate and one of the film.", "interface_dipole_eV": "How far joining raises the film's levels against the substrate's, from where a common vacuum level puts them."}, "search": ["the learned potential PET-MAD, with D3's dispersion, relaxed 48 placings of 3 pairs of endings, and has a work of separation of 0.56 J/m² for this one", "ZrCl₂ ends, before relaxing and in one cell of its face, in Cl, Zr at 1.7 Å", "LaMg₃ ends, before relaxing and in one cell of its face, in La, Mg at 1.1 Å, Mg at 2.2 Å"], "other_endings": ["in the same DFT with LaMg₃ ending in Mg, Mg at 1.1 Å, Mg at 2.2 Å, which ranks 0.18 J/m² behind: electron barrier 0.43 eV, hole barrier 0.94 eV, dipole −0.54 eV and work of separation 0.34 J/m², with a bare work function of 2.87 eV for LaMg₃ and Mg–Cl nearest across (its joined cell's furthest atom, of Mg, moved 0.57 Å)", "in the same DFT with LaMg₃ ending in Mg, La at 1.1 Å, Mg at 2.2 Å, which ranks 0.40 J/m² behind: electron barrier 0.47 eV, hole barrier 0.89 eV, dipole +0.29 eV and work of separation 0.21 J/m², with a bare work function of 3.75 eV for LaMg₃ and Mg–Cl nearest across (its joined cell's furthest atom, of Mg, moved 0.34 Å)"], "bonding": "shortest distance across 2.94 Å (La–Cl, the film's atom first); contacts within 1.17 times their covalent radii and 0.7 Å of both atoms' shortest: La–Cl 10.1 per nm² at 2.94–3.26 Å", "structure": {"cell_A": [[-1.694, 8.805, 0.0], [-6.778, -5.87, 0.0], [0.0, 0.0, 51.2]], "symbols": "Cl Zr Cl Cl Zr Cl Cl Zr Cl Cl Zr Cl Cl Zr Cl Cl Zr Cl Cl Zr Cl Cl Zr Cl Cl Zr Cl Cl Zr Cl Cl Zr Cl Cl Zr Cl Cl Zr Cl Cl Zr Cl Cl Zr Cl Cl Zr Cl Cl Zr Cl Cl Zr Cl Cl Zr Cl Cl Zr Cl Cl Zr Cl Cl Zr Cl Cl Zr Cl Cl Zr Cl Cl Zr Cl Cl Zr Cl Cl Zr Cl Cl Zr Cl Mg Mg Mg La Mg Mg Mg La Mg Mg Mg La Mg Mg Mg La Mg Mg Mg La Mg Mg Mg La Mg Mg Mg La Mg Mg Mg La Mg Mg Mg La", "substrate_atoms": 84, "positions_from_the_learned_potential_A": [[-3.39, -1.96, 6.83], [-3.39, 0.0, 8.55], [-3.39, -1.96, 10.26], [-3.39, -0.0, 13.28], [-5.08, -0.98, 15.0], [-5.08, -2.93, 16.71], [-5.08, -0.98, 19.76], [-3.39, -1.96, 21.47], [-5.08, -0.98, 23.19], [-3.39, -1.97, 26.2], [-3.37, -0.01, 27.91], [-3.38, -1.97, 29.69], [-5.08, 0.98, 6.83], [-5.08, 2.93, 8.55], [-5.08, 0.98, 10.26], [-5.08, 2.93, 13.28], [-6.78, 1.96, 15.0], [-6.78, 0.0, 16.71], [-6.78, 1.96, 19.76], [-5.08, 0.98, 21.47], [-6.78, 1.96, 23.19], [-5.09, 0.96, 26.21], [-5.1, 2.95, 27.91], [-5.08, 0.96, 29.64], [-1.69, 0.98, 6.83], [-1.7, 2.93, 8.55], [-1.69, 0.98, 10.26], [-1.69, 2.93, 13.28], [-3.39, 1.96, 15.0], [-3.39, 0.0, 16.71], [-3.39, 1.96, 19.76], [-1.69, 0.98, 21.47], [-3.39, 1.96, 23.19], [-1.69, 0.97, 26.2], [-1.69, 2.92, 27.92], [-1.69, 0.97, 29.73], [-3.39, 3.91, 6.83], [-3.39, 5.87, 8.55], [-3.39, 3.91, 10.26], [-3.39, 5.87, 13.28], [-5.08, 4.89, 15.0], [-5.08, 2.93, 16.71], [-5.08, 4.89, 19.76], [-3.39, 3.91, 21.47], [-5.08, 4.89, 23.19], [-3.39, 3.9, 26.2], [-3.39, 5.86, 27.91], [-3.4, 3.91, 29.69], [-6.78, 3.91, 6.83], [-5.08, -2.93, 8.55], [-6.78, 3.91, 10.26], [-5.08, -2.93, 13.28], [-6.78, -3.91, 15.0], [-8.47, 2.93, 16.71], [-6.78, -3.91, 19.76], [-6.78, 3.91, 21.47], [-6.78, -3.91, 23.19], [-6.79, 3.9, 26.19], [-5.09, -2.95, 27.92], [-6.79, 3.9, 29.73], [-6.78, -1.96, 6.83], [-6.78, 0.0, 8.55], [-6.78, -1.96, 10.26], [-6.78, -0.0, 13.28], [-1.69, 4.89, 15.0], [-1.69, 2.93, 16.71], [-1.69, 4.89, 19.76], [-6.78, -1.96, 21.47], [-1.69, 4.89, 23.19], [-6.78, -1.98, 26.2], [-6.8, -0.03, 27.91], [-6.78, -1.99, 29.73], [-1.69, 6.85, 6.83], [-0.0, 0.0, 8.55], [-1.69, 6.85, 10.26], [-1.69, 8.8, 13.28], [-1.69, -0.98, 15.0], [-3.39, 5.87, 16.71], [-1.69, -0.98, 19.76], [-1.69, 6.85, 21.47], [-1.69, -0.98, 23.19], [-1.69, 6.83, 26.19], [-1.7, 8.79, 27.92], [-1.7, 6.82, 29.7], [-7.36, -1.01, 44.37], [-2.84, 2.9, 43.11], [-3.4, 5.83, 42.88], [-7.36, -1.01, 41.28], [-2.84, 2.9, 40.02], [-3.4, 5.83, 39.07], [-7.35, -1.02, 38.02], [-2.83, 2.92, 36.87], [-3.4, 5.84, 35.53], [-7.33, -1.0, 34.66], [-2.79, 2.96, 33.72], [-3.4, 5.85, 32.18], [-2.27, -0.03, 44.37], [-4.53, -1.99, 43.11], [-5.1, 0.94, 42.88], [-2.28, -0.04, 41.28], [-4.53, -2.0, 40.02], [-5.09, 0.94, 39.07], [-2.27, -0.04, 38.02], [-4.52, -2.0, 36.88], [-5.09, 0.94, 35.79], [-2.3, -0.01, 34.67], [-4.5, -2.06, 33.73], [-5.1, 0.95, 32.61], [-5.66, 3.88, 44.37], [-7.92, 1.92, 43.11], [-6.79, -3.95, 42.88], [-5.67, 3.88, 41.28], [-7.92, 1.92, 40.02], [-6.79, -3.95, 39.07], [-5.66, 3.88, 38.02], [-7.93, 1.92, 36.88], [-6.79, -3.95, 35.59], [-5.67, 3.85, 34.66], [-7.99, 1.94, 33.73], [-6.79, -3.94, 32.28]], "relaxed_positions_A": [[-3.39, -1.96, 6.83], [-3.39, 0.0, 8.55], [-3.39, -1.96, 10.26], [-3.39, 0.0, 13.28], [-5.08, -0.98, 15.0], [-5.08, -2.93, 16.71], [-5.08, -0.98, 19.76], [-3.39, -1.96, 21.47], [-5.08, -0.98, 23.19], [-3.39, -1.97, 26.19], [-3.36, -0.03, 27.92], [-3.38, -1.97, 29.7], [-5.08, 0.98, 6.83], [-5.08, 2.93, 8.55], [-5.08, 0.98, 10.26], [-5.08, 2.93, 13.28], [-6.78, 1.96, 15.0], [-6.78, 0.0, 16.71], [-6.78, 1.96, 19.76], [-5.08, 0.98, 21.47], [-6.78, 1.96, 23.19], [-5.08, 0.96, 26.22], [-5.09, 2.95, 27.92], [-5.08, 0.96, 29.66], [-1.69, 0.98, 6.83], [-1.7, 2.93, 8.55], [-1.69, 0.98, 10.26], [-1.69, 2.93, 13.28], [-3.39, 1.96, 15.0], [-3.39, 0.0, 16.71], [-3.39, 1.96, 19.76], [-1.69, 0.98, 21.47], [-3.39, 1.96, 23.19], [-1.69, 0.97, 26.2], [-1.69, 2.92, 27.93], [-1.68, 0.96, 29.72], [-3.39, 3.91, 6.83], [-3.39, 5.87, 8.55], [-3.39, 3.91, 10.26], [-3.39, 5.87, 13.28], [-5.08, 4.89, 15.0], [-5.08, 2.93, 16.71], [-5.08, 4.89, 19.76], [-3.39, 3.91, 21.47], [-5.08, 4.89, 23.19], [-3.39, 3.89, 26.2], [-3.4, 5.86, 27.91], [-3.39, 3.9, 29.69], [-6.78, 3.91, 6.83], [-5.08, -2.93, 8.55], [-6.78, 3.91, 10.26], [-5.08, -2.93, 13.28], [-6.78, -3.91, 15.0], [-8.47, 2.93, 16.71], [-6.78, -3.91, 19.76], [-6.78, 3.91, 21.47], [-6.78, -3.91, 23.19], [-6.78, 3.9, 26.2], [-5.08, -2.95, 27.93], [-6.78, 3.9, 29.72], [-6.78, -1.96, 6.83], [-6.78, 0.0, 8.55], [-6.78, -1.96, 10.26], [-6.78, 0.0, 13.28], [-1.69, 4.89, 15.0], [-1.69, 2.93, 16.71], [-1.69, 4.89, 19.76], [-6.78, -1.96, 21.47], [-1.69, 4.89, 23.19], [-6.78, -1.98, 26.2], [-6.8, -0.03, 27.92], [-6.78, -1.98, 29.71], [-1.69, 6.85, 6.83], [-0.0, 0.0, 8.55], [-1.69, 6.85, 10.26], [-1.69, 8.8, 13.28], [-1.69, -0.98, 15.0], [-3.39, 5.87, 16.71], [-1.69, -0.98, 19.76], [-1.69, 6.85, 21.47], [-1.69, -0.98, 23.19], [-1.69, 6.84, 26.2], [-1.69, 8.8, 27.93], [-1.7, 6.83, 29.69], [-7.36, -1.0, 44.4], [-2.84, 2.91, 43.15], [-3.4, 5.84, 42.92], [-7.36, -1.01, 41.32], [-2.84, 2.9, 40.06], [-3.4, 5.84, 39.1], [-7.35, -1.01, 38.06], [-2.81, 2.91, 36.89], [-3.39, 5.84, 35.59], [-7.32, -1.0, 34.66], [-2.81, 2.96, 33.71], [-3.41, 5.85, 32.24], [-2.27, -0.03, 44.4], [-4.53, -1.99, 43.15], [-5.1, 0.95, 42.92], [-2.28, -0.03, 41.32], [-4.53, -1.99, 40.06], [-5.09, 0.95, 39.1], [-2.27, -0.03, 38.06], [-4.51, -2.0, 36.89], [-5.08, 0.94, 35.8], [-2.3, -0.0, 34.66], [-4.51, -2.04, 33.71], [-5.11, 0.96, 32.6], [-5.66, 3.89, 44.4], [-7.92, 1.93, 43.15], [-6.79, -3.94, 42.92], [-5.67, 3.89, 41.32], [-7.92, 1.93, 40.06], [-6.79, -3.94, 39.1], [-5.66, 3.88, 38.06], [-7.91, 1.92, 36.88], [-6.78, -3.95, 35.63], [-5.66, 3.85, 34.66], [-8.0, 1.94, 33.71], [-6.8, -3.95, 32.31]], "largest_force_eV_per_A": 0.034}, "run_times": ["structure search with the learned potential PET-MAD and D3 (120 atoms): 104 s on 16 vCPUs (Intel Xeon).", "r²SCAN+rVV10 potentials and edges of a bulk crystal in our DFT code (3 atoms): 5 s on 16 vCPUs (AMD EPYC).", "HSE06 band edges of a bulk crystal in our DFT code (3 atoms): 15 s on 16 vCPUs (Intel Xeon).", "r²SCAN+rVV10 relaxation of a slab in our DFT code, 6 runs (36 to 120 atoms): 41 to 206 s each on 16 vCPUs (Intel Xeon).", "r²SCAN+rVV10 single point of a slab in our DFT code, 6 runs (36 to 120 atoms): 50 to 294 s each on 16 vCPUs (Intel Xeon).", "r²SCAN+rVV10 relaxation of a slab in our DFT code (120 atoms): 1,404 s on 16 vCPUs (Intel Xeon).", "r²SCAN+rVV10 single point of a slab in our DFT code (120 atoms): 1,610 s on 16 vCPUs (Intel Xeon)."]}